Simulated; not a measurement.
{"formula": "Y4SnBi2", "space_group": "I-42d", "property": "orbital make-up of the electronic states", "method": {"name": "r²SCAN+rVV10, with Löwdin's projections of the states", "program": "our DFT code", "known_error": "In our tests on 61 crystals, our DFT code and VASP agreed within 0.05 eV on a centre and 1 point on a share nine times in ten, but another choice of orbitals often changes a share by 10 to 60% of itself, and typically moves a centre by 0.1 eV, or by 0.3 for an early metal's d and 0.7 for a metal's p."}, "notes": ["Our DFT code projects the states on free atoms' orbitals, made orthogonal by Löwdin's method, and our own script averages over energy, so counts and shares are approximate.", "A shell's centre is the mean energy of the middle 80% of its filled states, over all its element's atoms, and its marks are the means around their 10% and 90% points. Its count includes its share of the bonds, so a formally empty shell has one too.", "Energies are from the Fermi level, and states are counted down to −17 eV. A shell may have gaps between its marks, so its centre is a mean and needn't be a level. Weight in a distant band can pull a mark far out, and the centre too.", "Densities of states are of both spins, and are converged to about 5%, except beside narrow peaks and in dips. Those at the Fermi level are averaged over about 0.1 eV, so beside a steep edge they take in its tail.", "The rest of the states lies in shells that aren't named, such as most elements' outer s, or in no orbital, as between the atoms. Most metals' empty p shells aren't projected on, so their neighbours' counts and shares take in part of that weight.", "The d shell of Y is wide enough to take in part of the neighbours' states, so its weight in the filled states and at the Fermi level can be too high.", "These states are calculated without spin–orbit coupling, which would split Bi 6p and Sn 5p.", "The remaining notes are on the crystal's structure and ground state.", "r²SCAN+rVV10 can give a metal moments that are too large, or that the real one lacks, and can choose the wrong order."], "values": {"filled_shells": {"Y 4d": {"electrons_per_atom": 2.1, "centre_eV": -2.14, "lower_mark_eV": null, "upper_mark_eV": -0.3}, "Sn 5s": {"electrons_per_atom": 1.3, "centre_eV": -7.64, "lower_mark_eV": -7.8, "upper_mark_eV": -6.1}, "Sn 5p": {"electrons_per_atom": 3.2, "centre_eV": -2.1, "lower_mark_eV": -3.9, "upper_mark_eV": -1.2}, "Bi 6s": {"electrons_per_atom": 1.6, "centre_eV": -11.39, "lower_mark_eV": -11.7, "upper_mark_eV": -10.5}, "Bi 6p": {"electrons_per_atom": 3.8, "centre_eV": -2.95, "lower_mark_eV": -4.3, "upper_mark_eV": -1.6}}, "states_at_the_fermi_level_per_eV_per_atom": 0.4, "mean_states_per_eV_per_atom_in_ranges_from_the_fermi_level": {"−1.5 to 0 eV": 0.41, "−0.3 to 0 eV": 0.51, "0 to 0.3 eV": 0.56, "0 to 1.5 eV": 0.72}, "shares_at_the_fermi_level_percent": {"Y 4d": 82, "Bi 6p": 6, "Sn 5p": 3, "Bi 6s": 1, "the rest": 8}, "states_at_the_fermi_level_per_eV_per_atom_of_its_element": {"Y 4d": 0.57, "Sn 5s": 0.006, "Sn 5p": 0.091, "Bi 6s": 0.009, "Bi 6p": 0.078}}, "structure": {"cell": {"a": 9.288, "c": 9.4}, "sites": [["Y", "16e", 0.0718, 0.1814, 0.2982], ["Sn", "4a", 0, 0, 0], ["Bi", "8d", 0.38, 0.25, 0.125]], "relaxed_in": "r²SCAN+rVV10", "starting_structure": "a guess, made by putting other elements into another crystal's structure, and relaxing or resizing it with learned potentials"}, "ground_state": {"method": "r²SCAN+rVV10", "program": "our DFT code", "energy_above_hull_meV_per_atom": 48, "magnetic_order": "ferromagnetic"}, "notes_on_the_results": {"notes": ["Part of Y 4d lies far down, among the s bands, which pull its lower mark down to −6.6 eV, so that isn't given as a value.", "Within 1.5 eV of the Fermi level the density of states, per eV and atom and averaged over about 0.1 eV, is highest (0.98) at +0.70 eV. Within 1.5 eV of the Fermi level it is lowest (0.058) at −0.70 eV."]}, "run_times": {"this_property": ["Our DFT code, r²SCAN+rVV10 single point with density of states (14 atoms, 6×6×6 k-mesh, 10×10×10 k-mesh for the density of states, spin-polarised): 2.6 min on 16 vCPUs (AMD EPYC)."]}}